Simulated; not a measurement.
{"material": "Fm-3m NiSi₂(111) on Pnma SrGd₂O₄(101)", "family": "metals on semiconductors and insulators", "design": {"substrate": "SrGd2O4", "film": "NiSi2", "fit": 1}, "method": "One abrupt interface between two stoichiometric slabs in vacuum, at 0 K, with the film strained to the substrate. Indices are on the axes of each space group's standard setting. Each crystal was relaxed beforehand in r²SCAN+rVV10 in VASP. The learned potential PET-MAD ranked its faces and endings, and with D3 chose the arrangement, and but for magnetic metals and some other magnets set the film's thinning and inner displacements and each slab's far face, which DFT holds as they are. r²SCAN+rVV10 in our DFT code (PAW, 480 eV, dipole correction) relaxed up to 6 Å on each side of the interface, and the same atoms of each slab alone, for up to three pairs of endings. The values are those of the pair with the highest work of separation less the cost of its two cuts, which is the potential's less what the bare slabs gain in DFT. Band edges are those of the unstrained bulk crystals in HSE06, plus any spin–orbit shift from r²SCAN in VASP, lined up by the atoms' potentials in each slab's middle, and followed to the interface along any field there.", "check_against_measurements": {"summary": "The barriers were compared with published measurements on 249 pairs, whatever face was measured and with a pair's two barriers related by its measured gap, and were 0.45 eV off for electrons and 0.53 for holes (root mean square), with the largest misses on wide gaps. Their differences between two substrates under one metal beat predicting none, though for electrons only narrowly without the gaps of over 5 eV, but those between two metals on one substrate didn't: they were 0.44 eV off against 0.38, though 70% of those measured at 0.2 eV or more had the right sign. The works were compared with those of 62 pairs, mostly from liquid drops on ceramics or glass and then raised by 28% (the median by which the solid metals' calculated surface energies exceed their liquids' measured surface tensions), and were 0.76 J/m² too high on average, most of all on nitrides, SiC and diamond, and their differences were worse than predicting none (1.04 against 0.54 J/m²). The dipole is unchecked. Where two metals' barriers were calculated to differ by 0.65 eV or more, the measured difference was typically a third of that, so a ranking of metals is the calculation's, and may not hold in real contacts. The 25 electron barriers that were calculated at 0.6 eV or less, with 1.5 eV or more for holes, were 0.5 eV too low on average. About a fifth of the library was added after this comparison: most of its magnets, ordered alloys and semimetals, every crystal of over 24 atoms, and those with Pr, Nd or a noble gas. Eleven electron barriers with those metals, seven of them Cr's, were then 0.77 eV off, or 0.43 without Cr on BN, which was 2.2 eV too low. Three more were stopped unfinished.", "properties": {"electron barrier": {"bar": "missed, with an error in a change of substrate of 0.63 eV, against a bar of 0.40 and 1.31 for predicting no change", "least_change_taken_as_resolved": "0.65 eV"}, "hole barrier": {"bar": "missed, with an error in a change of substrate of 0.80 eV, against a bar of 0.40 and 1.71 for predicting no change", "least_change_taken_as_resolved": "0.8 eV"}}, "failed": {"a barrier's change between two metals on one substrate": "an error of 0.44 eV, against a bar of 0.40 and 0.38 for predicting no change", "work of separation": "an error in a change of 1.04 J/m², against a bar of 0.45 and 0.54 for predicting no change"}}, "known_limit": "Against measurements of liquid metals on crystals with a gap, this method's works of separation did worse than predicting no change. They are those of ideal, clean faces, and can be many times the measured ones, above all on diamond, SiC and nitrides. Where our DFT code holds a lanthanide's 4f shell in the core, it uses pslibrary's PAW files with an added f projector. That projector was set by agreement with VASP, so a repeat in VASP isn't wholly independent.", "warnings": ["The 4f electrons of Gd are held in the core, as for a trivalent atom, by pslibrary's PAW files with an added f projector that was set by agreement with VASP.", "Only those faces of SrGd₂O₄ that have small cells were tried, so it may have one of lower energy.", "Nothing tests how far the two crystals would react in time, or whether this interface could be grown. Other faces, endings or oxygen contents can give very different values."], "caution": "Some of these results are doubtful; see the notes after them.", "substrate": {"formula": "SrGd2O4", "space_group": "Pnma", "lattice_lengths_A": [10.054, 3.45, 11.98], "face": "(101)", "cells_in_the_ending": 1, "outer_planes_before_relaxing": "O₂, Gd at 0.5 Å, Sr at 1.0 Å, O at 1.4 Å (the cut goes through a plane of Gd₂O₃, and leaves it partly filled, with GdO₂)", "on_the_relaxed_bare_face": "each element's outermost atom lies at a depth of 0.0 Å for O, 0.5 Å for Gd and 0.8 Å for Sr", "hse06_gap_eV": 5.09, "r2scan_rvv10_gap_without_spin_orbit_coupling_eV": 4.07, "spin_orbit_coupling_included": true, "bare_ionisation_energy_eV": 6.32, "bare_electron_affinity_eV": 1.23}, "film": {"formula": "NiSi2", "space_group": "Fm-3m", "lattice_lengths_A": [5.375, 5.375, 5.375], "face": "(111)", "cells_in_the_ending": 1, "outer_planes_before_relaxing": "Si, Ni at 0.8 Å, Si at 1.6 Å", "on_the_relaxed_bare_face": "each element's outermost atom lies at a depth of 0.0 Å for Si and 0.7 Å for Ni", "note": "The lattice lengths are the unstrained crystal's, and the bare levels the strained film's.", "bare_work_function_eV": 4.87}, "fit": "8 cells of NiSi₂(111) on 2 of SrGd₂O₄(101), with [1-21] along [010], in 107.9 Å² and 264 atoms; the film is strained by +4.8% and +2.9% in the plane and −2.3% along its normal", "values": {"electron_barrier_eV": 1.13, "hole_barrier_eV": 3.95, "work_of_separation_J_per_m2": 1.26, "shortest_distance_across_A": 1.68, "interface_dipole_eV": 2.51}, "standard_errors": {}, "definitions": {"electron_barrier_eV": "The substrate's conduction edge less the Fermi level.", "hole_barrier_eV": "The Fermi level less the substrate's valence edge.", "work_of_separation_J_per_m2": "The energy to part the interface into two relaxed slabs, with the film still strained.", "shortest_distance_across_A": "The shortest distance between an atom of the substrate and one of the film.", "interface_dipole_eV": "How far joining raises the film's levels against the substrate's, from where a common vacuum level puts them."}, "search": ["the learned potential PET-MAD, with D3's dispersion, relaxed 32 placings, and has a work of separation of 1.35 J/m² for this one", "SrGd₂O₄ ends, before relaxing and in one cell of its face, in O₂, Gd at 0.5 Å, Sr at 1.0 Å, O at 1.4 Å (the cut goes through a plane of Gd₂O₃, and leaves it partly filled, with GdO₂)", "NiSi₂ ends, before relaxing and in one cell of its face, in Si, Ni at 0.8 Å, Si at 1.6 Å", "the potential has no spin, and was given Y in place of Gd"], "other_endings": [], "bonding": "shortest distance across 1.68 Å (Si–O, the film's atom first); contacts within 1.17 times their covalent radii and 0.7 Å of both atoms' shortest: Si–O 3.7 per nm² at 1.68–1.71 Å, Si–Gd 2.8 per nm² at 2.89–3.26 Å, Ni–Gd 1.9 per nm² at 2.97–3.11 Å, Ni–Sr 1.9 per nm² at 3.27–3.37 Å", "structure": {"cell_A": [[6.901, 0.0, 0.0], [0.0, 15.64, 0.0], [0.0, 0.0, 50.4]], "symbols": "O O Gd Sr O Gd O O Gd O O O Sr Gd Gd Sr O O O Gd O O Gd O Sr O Gd O O Gd O Sr O Gd O O Gd O O O Sr Gd Gd Sr O O O Gd O O Gd O Sr O Gd O O Gd O Sr O Gd O O Gd O O O Sr Gd Gd Sr O O O Gd O O Gd O Sr Gd O O O O Gd Sr O Gd O O Gd O O O Sr Gd Gd Sr O O O Gd O O Gd O Sr O Gd O O Gd O Sr O Gd O O Gd O O O Sr Gd Gd Sr O O O Gd O O Gd O Sr O Gd O O Gd O Sr O Gd O O Gd O O O Sr Gd Gd Sr O O O Gd O O Gd O Sr Gd O O Si Ni Si Si Ni Si Si Ni Si Si Ni Si Si Ni Si Si Ni Si Si Ni Si Si Ni Si Si Ni Si Si Ni Si Si Ni Si Si Ni Si Si Ni Si Si Ni Si Si Ni Si Si Ni Si Si Ni Si Si Ni Si Si Ni Si Si Ni Si Si Ni Si Si Ni Si Si Ni Si Si Ni Si Si Ni Si Si Ni Si Si Ni Si Si Ni Si Si Ni Si Si Ni Si Si Ni Si Si Ni Si", "substrate_atoms": 168, "positions_from_the_learned_potential_A": [[2.59, 14.82, 7.69], [2.61, 2.8, 7.94], [0.87, 13.43, 8.14], [0.88, 1.1, 8.2], [2.59, 12.05, 8.86], [2.58, 4.14, 9.43], [2.59, 6.4, 9.72], [0.86, 14.09, 10.17], [0.86, 7.72, 10.24], [2.59, 1.33, 10.55], [2.59, 9.2, 10.7], [0.86, 4.07, 10.8], [0.86, 11.39, 10.57], [2.59, 14.74, 11.29], [0.86, 2.03, 11.9], [2.59, 5.34, 12.42], [2.59, 12.76, 12.45], [0.86, 7.33, 12.38], [0.86, 15.58, 12.74], [2.59, 8.96, 12.99], [2.59, 2.68, 13.16], [0.86, 10.26, 13.29], [0.86, 12.45, 13.9], [0.86, 4.85, 14.22], [2.59, 0.27, 14.61], [2.59, 8.14, 15.12], [2.59, 3.56, 15.17], [2.59, 11.73, 15.33], [0.86, 14.12, 15.44], [0.86, 6.66, 15.6], [0.86, 2.07, 15.65], [0.86, 9.94, 16.16], [2.59, 5.37, 16.56], [2.59, 13.41, 16.88], [2.59, 15.6, 17.49], [0.86, 7.64, 17.65], [0.86, 1.32, 17.8], [2.59, 10.37, 18.09], [2.59, 2.88, 18.37], [0.86, 13.19, 18.42], [0.86, 4.86, 18.46], [2.59, 8.18, 18.94], [0.86, 11.21, 19.53], [2.59, 14.53, 20.01], [2.59, 6.2, 20.06], [0.86, 0.87, 20.1], [0.86, 9.02, 20.38], [2.59, 2.43, 20.68], [2.59, 11.75, 20.83], [0.86, 3.79, 20.99], [0.86, 5.98, 21.6], [0.86, 14.02, 21.92], [2.59, 9.45, 22.31], [2.59, 1.68, 22.82], [2.59, 12.73, 22.87], [2.59, 5.27, 23.04], [0.86, 7.66, 23.14], [0.86, 0.19, 23.3], [0.86, 11.25, 23.36], [0.86, 3.48, 23.86], [2.59, 14.54, 24.26], [2.59, 6.94, 24.58], [2.61, 9.14, 25.24], [0.86, 1.06, 25.39], [0.87, 10.51, 25.47], [2.47, 3.8, 25.87], [2.61, 12.03, 26.14], [0.86, 6.68, 26.02], [0.87, 13.96, 26.03], [2.6, 1.63, 26.66], [0.79, 4.86, 27.2], [2.58, 8.22, 27.55], [2.84, 15.3, 27.88], [0.92, 10.16, 27.8], [0.86, 1.89, 28.31], [2.64, 11.66, 28.39], [2.51, 5.01, 28.51], [0.92, 13.09, 28.48], [0.93, 15.26, 28.97], [0.69, 7.03, 29.0], [2.42, 3.08, 29.92], [2.48, 6.57, 30.16], [6.43, 15.43, 30.62], [0.33, 4.05, 30.87], [6.04, 14.82, 7.69], [6.06, 2.8, 7.94], [4.32, 13.43, 8.14], [4.33, 1.1, 8.2], [6.04, 12.05, 8.86], [6.03, 4.14, 9.43], [6.04, 6.4, 9.72], [4.31, 14.09, 10.17], [4.31, 7.72, 10.24], [6.04, 1.33, 10.55], [6.04, 9.2, 10.7], [4.31, 4.07, 10.8], [4.31, 11.39, 10.57], [6.04, 14.74, 11.29], [4.31, 2.03, 11.9], [6.04, 5.34, 12.42], [6.04, 12.76, 12.45], [4.31, 7.33, 12.38], [4.31, 15.58, 12.74], [6.04, 8.96, 12.99], [6.04, 2.68, 13.16], [4.31, 10.26, 13.29], [4.31, 12.45, 13.9], [4.31, 4.85, 14.22], [6.04, 0.27, 14.61], [6.04, 8.14, 15.12], [6.04, 3.56, 15.17], [6.04, 11.73, 15.33], [4.31, 14.12, 15.44], [4.31, 6.66, 15.6], [4.31, 2.07, 15.65], [4.31, 9.94, 16.16], [6.04, 5.37, 16.56], [6.04, 13.41, 16.88], [6.04, 15.6, 17.49], [4.31, 7.64, 17.65], [4.31, 1.32, 17.8], [6.04, 10.37, 18.09], [6.04, 2.88, 18.37], [4.31, 13.19, 18.42], [4.31, 4.86, 18.46], [6.04, 8.18, 18.94], [4.31, 11.21, 19.53], [6.04, 14.53, 20.01], [6.04, 6.2, 20.06], [4.31, 0.87, 20.1], [4.31, 9.02, 20.38], [6.04, 2.43, 20.68], [6.04, 11.75, 20.83], [4.31, 3.79, 20.99], [4.31, 5.98, 21.6], [4.31, 14.02, 21.92], [6.04, 9.45, 22.31], [6.04, 1.68, 22.82], [6.04, 12.73, 22.87], [6.04, 5.27, 23.04], [4.31, 7.66, 23.14], [4.31, 0.19, 23.3], [4.31, 11.25, 23.36], [4.31, 3.48, 23.86], [6.04, 14.54, 24.26], [6.04, 6.94, 24.58], [6.04, 9.14, 25.25], [4.31, 1.1, 25.35], [4.33, 10.55, 25.49], [6.07, 3.81, 25.81], [6.09, 12.02, 26.11], [4.31, 6.61, 26.04], [4.33, 14.05, 26.18], [6.02, 1.65, 26.59], [4.23, 4.65, 27.18], [5.98, 8.24, 27.67], [5.97, 15.31, 27.8], [4.33, 10.18, 27.79], [4.24, 2.47, 27.93], [6.13, 11.64, 28.36], [5.95, 4.67, 28.52], [4.4, 12.94, 28.56], [4.43, 14.9, 29.48], [4.29, 7.25, 29.18], [5.78, 2.46, 29.84], [5.9, 6.04, 30.17], [3.73, 1.15, 30.64], [3.91, 4.97, 30.89], [1.27, 13.22, 42.71], [5.89, 13.22, 42.0], [0.15, 15.18, 41.35], [5.88, 13.21, 39.72], [0.13, 15.17, 38.99], [1.3, 13.21, 38.3], [0.12, 15.13, 36.67], [1.28, 13.19, 35.94], [5.89, 13.2, 35.24], [1.22, 13.1, 33.5], [5.82, 13.23, 32.97], [6.87, 15.22, 32.25], [1.27, 1.49, 42.71], [5.89, 1.49, 42.0], [0.15, 3.45, 41.35], [5.88, 1.48, 39.72], [0.13, 3.44, 38.99], [1.3, 1.48, 38.3], [0.15, 3.41, 36.71], [1.28, 1.45, 36.01], [5.9, 1.47, 35.34], [1.27, 1.41, 33.62], [5.9, 1.57, 33.1], [0.25, 3.58, 32.47], [4.73, 15.18, 42.71], [2.43, 15.18, 42.0], [3.6, 1.49, 41.35], [2.43, 15.17, 39.72], [3.59, 1.49, 38.99], [4.75, 15.17, 38.3], [3.57, 1.45, 36.7], [4.71, 15.15, 35.96], [2.41, 15.15, 35.24], [4.64, 15.11, 33.62], [2.31, 15.08, 32.95], [3.63, 1.37, 32.31], [1.27, 5.4, 42.71], [5.89, 5.4, 42.0], [0.15, 7.36, 41.35], [5.88, 5.39, 39.72], [0.13, 7.35, 38.99], [1.3, 5.39, 38.3], [0.16, 7.37, 36.7], [1.33, 5.39, 36.05], [5.92, 5.39, 35.46], [1.36, 5.38, 33.76], [5.96, 5.47, 33.27], [0.26, 7.34, 32.42], [4.73, 3.45, 42.71], [2.43, 3.45, 42.0], [3.6, 5.4, 41.35], [2.43, 3.44, 39.72], [3.59, 5.4, 38.99], [4.75, 3.44, 38.3], [3.61, 5.41, 36.71], [4.75, 3.43, 36.06], [2.47, 3.42, 35.4], [4.81, 3.44, 33.77], [2.51, 3.3, 33.17], [3.74, 5.25, 32.54], [1.27, 9.31, 42.71], [5.89, 9.31, 42.0], [0.15, 11.27, 41.35], [5.88, 9.3, 39.72], [0.13, 11.26, 38.99], [1.3, 9.3, 38.3], [0.13, 11.26, 36.67], [1.31, 9.32, 35.96], [5.91, 9.33, 35.25], [1.32, 9.31, 33.58], [5.93, 9.34, 32.97], [0.09, 11.28, 31.98], [4.73, 7.36, 42.71], [2.43, 7.36, 42.0], [3.6, 9.31, 41.35], [2.43, 7.35, 39.72], [3.59, 9.31, 38.99], [4.75, 7.35, 38.3], [3.59, 9.33, 36.68], [4.77, 7.38, 36.02], [2.49, 7.36, 35.31], [4.79, 7.44, 33.67], [2.54, 7.26, 33.04], [3.6, 9.24, 32.13], [4.73, 11.27, 42.71], [2.43, 11.27, 42.0], [3.6, 13.22, 41.35], [2.43, 11.26, 39.72], [3.59, 13.22, 38.99], [4.75, 11.26, 38.3], [3.56, 13.2, 36.66], [4.73, 11.26, 35.95], [2.45, 11.26, 35.18], [4.72, 11.26, 33.52], [2.45, 11.2, 32.86], [3.51, 13.21, 32.05]], "relaxed_positions_A": [[2.59, 14.82, 7.69], [2.61, 2.8, 7.94], [0.87, 13.43, 8.14], [0.88, 1.1, 8.2], [2.59, 12.05, 8.86], [2.58, 4.14, 9.43], [2.59, 6.4, 9.72], [0.86, 14.09, 10.17], [0.86, 7.72, 10.24], [2.59, 1.33, 10.55], [2.59, 9.2, 10.7], [0.86, 4.07, 10.8], [0.86, 11.39, 10.57], [2.59, 14.74, 11.29], [0.86, 2.03, 11.9], [2.59, 5.34, 12.42], [2.59, 12.76, 12.45], [0.86, 7.33, 12.38], [0.86, 15.58, 12.74], [2.59, 8.96, 12.99], [2.59, 2.68, 13.16], [0.86, 10.26, 13.29], [0.86, 12.45, 13.9], [0.86, 4.85, 14.22], [2.59, 0.27, 14.61], [2.59, 8.14, 15.12], [2.59, 3.56, 15.17], [2.59, 11.73, 15.33], [0.86, 14.12, 15.44], [0.86, 6.66, 15.6], [0.86, 2.07, 15.65], [0.86, 9.94, 16.16], [2.59, 5.37, 16.56], [2.59, 13.41, 16.88], [2.59, 15.6, 17.49], [0.86, 7.64, 17.65], [0.86, 1.32, 17.8], [2.59, 10.37, 18.09], [2.59, 2.88, 18.37], [0.86, 13.19, 18.42], [0.86, 4.86, 18.46], [2.59, 8.18, 18.94], [0.86, 11.21, 19.53], [2.59, 14.53, 20.01], [2.59, 6.2, 20.06], [0.86, 0.87, 20.1], [0.86, 9.02, 20.38], [2.59, 2.43, 20.68], [2.59, 11.75, 20.83], [0.86, 3.79, 20.99], [0.86, 5.98, 21.6], [0.86, 14.02, 21.92], [2.59, 9.45, 22.31], [2.59, 1.68, 22.82], [2.59, 12.73, 22.87], [2.59, 5.27, 23.04], [0.86, 7.66, 23.14], [0.86, 0.19, 23.3], [0.86, 11.25, 23.36], [0.86, 3.48, 23.86], [2.59, 14.54, 24.26], [2.59, 6.94, 24.58], [2.61, 9.16, 25.22], [0.84, 1.08, 25.38], [0.86, 10.52, 25.52], [2.48, 3.84, 25.84], [2.59, 12.06, 26.2], [0.86, 6.73, 26.04], [0.87, 13.98, 26.11], [2.59, 1.64, 26.69], [0.75, 4.92, 27.29], [2.54, 8.2, 27.57], [2.83, 15.29, 27.85], [0.89, 10.11, 27.82], [0.84, 1.89, 28.35], [2.61, 11.64, 28.48], [2.49, 4.95, 28.58], [0.89, 13.08, 28.53], [0.95, 15.25, 29.07], [0.64, 6.91, 28.9], [2.38, 3.06, 30.0], [2.4, 6.54, 30.23], [6.41, 15.5, 30.7], [0.33, 4.07, 30.91], [6.04, 14.82, 7.69], [6.06, 2.8, 7.94], [4.32, 13.43, 8.14], [4.33, 1.1, 8.2], [6.04, 12.05, 8.86], [6.03, 4.14, 9.43], [6.04, 6.4, 9.72], [4.31, 14.09, 10.17], [4.31, 7.72, 10.24], [6.04, 1.33, 10.55], [6.04, 9.2, 10.7], [4.31, 4.07, 10.8], [4.31, 11.39, 10.57], [6.04, 14.74, 11.29], [4.31, 2.03, 11.9], [6.04, 5.34, 12.42], [6.04, 12.76, 12.45], [4.31, 7.33, 12.38], [4.31, 15.58, 12.74], [6.04, 8.96, 12.99], [6.04, 2.68, 13.16], [4.31, 10.26, 13.29], [4.31, 12.45, 13.9], [4.31, 4.85, 14.22], [6.04, 0.27, 14.61], [6.04, 8.14, 15.12], [6.04, 3.56, 15.17], [6.04, 11.73, 15.33], [4.31, 14.12, 15.44], [4.31, 6.66, 15.6], [4.31, 2.07, 15.65], [4.31, 9.94, 16.16], [6.04, 5.37, 16.56], [6.04, 13.41, 16.88], [6.04, 15.6, 17.49], [4.31, 7.64, 17.65], [4.31, 1.32, 17.8], [6.04, 10.37, 18.09], [6.04, 2.88, 18.37], [4.31, 13.19, 18.42], [4.31, 4.86, 18.46], [6.04, 8.18, 18.94], [4.31, 11.21, 19.53], [6.04, 14.53, 20.01], [6.04, 6.2, 20.06], [4.31, 0.87, 20.1], [4.31, 9.02, 20.38], [6.04, 2.43, 20.68], [6.04, 11.75, 20.83], [4.31, 3.79, 20.99], [4.31, 5.98, 21.6], [4.31, 14.02, 21.92], [6.04, 9.45, 22.31], [6.04, 1.68, 22.82], [6.04, 12.73, 22.87], [6.04, 5.27, 23.04], [4.31, 7.66, 23.14], [4.31, 0.19, 23.3], [4.31, 11.25, 23.36], [4.31, 3.48, 23.86], [6.04, 14.54, 24.26], [6.04, 6.94, 24.58], [6.03, 9.16, 25.22], [4.31, 1.11, 25.37], [4.32, 10.57, 25.53], [6.04, 3.85, 25.79], [6.08, 12.05, 26.18], [4.31, 6.66, 26.08], [4.34, 14.07, 26.24], [6.02, 1.69, 26.65], [4.2, 4.67, 27.24], [5.93, 8.22, 27.69], [6.0, 15.29, 27.83], [4.31, 10.15, 27.81], [4.24, 2.46, 28.0], [6.11, 11.61, 28.48], [5.92, 4.61, 28.59], [4.38, 12.94, 28.62], [4.44, 14.93, 29.55], [4.22, 7.22, 29.18], [5.74, 2.48, 29.93], [5.84, 6.03, 30.26], [3.68, 1.16, 30.71], [3.86, 4.94, 30.93], [1.45, 13.22, 42.8], [6.06, 13.22, 42.08], [0.32, 15.17, 41.43], [6.05, 13.21, 39.81], [0.31, 15.16, 39.08], [1.47, 13.21, 38.39], [0.18, 15.12, 36.74], [1.34, 13.17, 36.0], [5.96, 13.19, 35.28], [1.23, 13.14, 33.56], [5.83, 13.26, 33.0], [6.88, 15.27, 32.33], [1.45, 1.49, 42.8], [6.06, 1.48, 42.08], [0.32, 3.44, 41.43], [6.05, 1.48, 39.81], [0.31, 3.43, 39.08], [1.47, 1.48, 38.39], [0.22, 3.42, 36.78], [1.37, 1.44, 36.08], [5.99, 1.48, 35.41], [1.25, 1.45, 33.65], [5.89, 1.59, 33.18], [0.24, 3.6, 32.53], [4.9, 15.17, 42.8], [2.61, 15.17, 42.08], [3.77, 1.48, 41.43], [2.6, 15.16, 39.81], [3.76, 1.48, 39.08], [4.92, 15.16, 38.39], [3.65, 1.46, 36.77], [4.79, 15.14, 36.02], [2.49, 15.14, 35.3], [4.66, 15.16, 33.64], [2.32, 15.12, 33.02], [3.61, 1.4, 32.39], [1.45, 5.4, 42.8], [6.06, 5.4, 42.08], [0.32, 7.35, 41.43], [6.05, 5.39, 39.81], [0.31, 7.34, 39.08], [1.47, 5.39, 38.39], [0.22, 7.38, 36.78], [1.41, 5.41, 36.12], [6.02, 5.41, 35.52], [1.34, 5.4, 33.8], [5.95, 5.47, 33.32], [0.27, 7.37, 32.45], [4.9, 3.44, 42.8], [2.61, 3.44, 42.08], [3.77, 5.39, 41.43], [2.6, 3.43, 39.81], [3.76, 5.39, 39.08], [4.92, 3.43, 38.39], [3.68, 5.43, 36.79], [4.84, 3.45, 36.14], [2.56, 3.42, 35.47], [4.77, 3.45, 33.8], [2.49, 3.34, 33.26], [3.73, 5.25, 32.59], [1.45, 9.31, 42.8], [6.06, 9.31, 42.08], [0.32, 11.26, 41.43], [6.05, 9.3, 39.81], [0.31, 11.25, 39.08], [1.47, 9.3, 38.39], [0.18, 11.25, 36.75], [1.37, 9.32, 36.02], [5.99, 9.33, 35.31], [1.31, 9.31, 33.64], [5.92, 9.35, 33.02], [0.1, 11.29, 32.15], [4.9, 7.35, 42.8], [2.61, 7.35, 42.08], [3.77, 9.3, 41.43], [2.6, 7.34, 39.81], [3.76, 9.3, 39.08], [4.92, 7.34, 38.39], [3.64, 9.34, 36.76], [4.85, 7.4, 36.09], [2.57, 7.37, 35.38], [4.8, 7.42, 33.71], [2.56, 7.28, 33.1], [3.6, 9.25, 32.28], [4.9, 11.26, 42.8], [2.61, 11.26, 42.08], [3.77, 13.21, 41.43], [2.6, 11.25, 39.81], [3.76, 13.21, 39.08], [4.92, 11.25, 38.39], [3.62, 13.2, 36.74], [4.8, 11.26, 36.01], [2.53, 11.25, 35.25], [4.72, 11.28, 33.58], [2.45, 11.22, 32.94], [3.51, 13.23, 32.18]], "largest_force_eV_per_A": 0.054}, "notes_on_the_results": {"warnings": ["SrGd₂O₄'s bare levels, and so the dipole, are those of its partly filled plane, and may be far from a real surface's. So may the line-up, where the crystals hardly bond.", "The joined cell has rearranged, moving an atom of O in SrGd₂O₄ by 1.9 Å, and another search could end elsewhere.", "The crystals have begun to react or mix, and the values include that. These atoms have lost at least half of their shortest bonds to their own crystal, and are bonded to the other: 1 O of SrGd₂O₄ (from Gd to Si).", "Alone, the slab of SrGd₂O₄ has rearranged, moving an atom of O by 1.9 Å. Its bare levels are that slab's, and the work is measured against it."]}, "run_times": ["structure search with the learned potential PET-MAD and D3 (264 atoms): 712 s on 16 vCPUs (AMD EPYC).", "r²SCAN+rVV10 potentials and edges of a bulk crystal in our DFT code (28 atoms): 7 s on 16 vCPUs (AMD EPYC).", "HSE06 band edges of a bulk crystal in our DFT code (28 atoms): 85 s on 60 vCPUs (AMD EPYC).", "r²SCAN+rVV10 relaxation of a slab in our DFT code, 4 runs (168 to 264 atoms): 1,493 to 27,330 s each on 16 vCPUs (Intel Xeon).", "r²SCAN+rVV10 single point of a slab in our DFT code (264 atoms): 5,799 s on 60 vCPUs (Intel Xeon).", "r²SCAN+rVV10 single point of a slab in our DFT code (168 atoms): 1,509 s on 16 vCPUs (Intel Xeon).", "r²SCAN+rVV10 relaxation of a slab in our DFT code (96 atoms): 284 s on 16 vCPUs (Intel Xeon).", "r²SCAN+rVV10 single point of a slab in our DFT code (96 atoms): 67 s on 16 vCPUs (Intel Xeon)."]}